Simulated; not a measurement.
{"formula": "Sc3CuGa5", "space_group": "P-62m", "property": "Bader charges", "method": {"name": "r²SCAN, with Bader's analysis of the density", "program": "our DFT code", "known_error": "In our tests on over 100 crystals, our DFT code's and VASP's mean charges of an element differed by 0.01 e in the median, and by about 0.3 e at most, in perchlorates, where our DFT code's match a calculation with all the electrons."}, "notes": ["Sites are numbered by element in the order of the structure's list, and are given only where an element's atoms differ by 0.05 e or more.", "A Bader charge is not an oxidation state: in a salt it's usually smaller, and in an alloy it also counts how the atoms share the space.", "Our own script averages the atoms' charges, and gives any maximum of the density on a bond between two like atoms of a non-metal or metalloid to those atoms.", "Electrons between the atoms, as in an electride, count as an atom's unless the density has a maximum there."], "structure": {"cell": {"a": 6.627, "c": 4.021}, "sites": [["Sc", "3f", 0.4137, 0, 0], ["Cu", "1a", 0, 0, 0], ["Ga", "2d", "1/3", "2/3", 0.5], ["Ga", "3g", 0.7575, 0, 0.5]], "relaxed_in": "r²SCAN", "starting_structure": "a guess, made by putting other elements into another crystal's structure, and relaxing or resizing it with learned potentials"}, "values": {"mean_charges_e": {"Sc": 1.49, "Cu": -0.76, "Ga": -0.74}, "charges_of_unlike_sites_e": {"Ga1": -1.23, "Ga2": -0.42}, "mean_basin_volumes_Å3": {"Sc": 11.8, "Cu": 16.6, "Ga": 20.2}}, "ground_state": {"method": "r²SCAN", "program": "our DFT code", "energy_above_hull_meV_per_atom": 0, "magnetic_order": "none"}, "run_times": {"this_property": ["Our DFT code, r²SCAN single point with Bader charges (9 atoms, 768 k-points): 39 s on 4 vCPUs (AMD EPYC)."]}}